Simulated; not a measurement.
{"formula": "Zr4AgC3", "space_group": "P6_3/mmc", "property": "orbital make-up of the electronic states", "method": {"name": "r²SCAN, with Löwdin's projections of the states", "program": "our DFT code", "known_error": "In our tests on 61 crystals, our DFT code and VASP agreed within 0.05 eV on a centre and 1 point on a share nine times in ten, but another choice of orbitals often changes a share by 10 to 60% of itself, and typically moves a centre by 0.1 eV, or by 0.3 for an early metal's d and 0.7 for a metal's p."}, "notes": ["Our DFT code projects the states on free atoms' orbitals, made orthogonal by Löwdin's method, and our own script averages over energy, so counts and shares are approximate.", "A shell's centre is the mean energy of the middle 80% of its filled states, over all its element's atoms, and its marks are the means around their 10% and 90% points. Its count includes its share of the bonds, so a formally empty shell has one too.", "Energies are from the Fermi level, and states are counted down to −12 eV, or −17 for Zr 4d and C 2p. A shell may have gaps between its marks, so its centre is a mean and needn't be a level. Weight in a distant band can pull a mark far out, and the centre too.", "Densities of states are of both spins, and are converged to about 5%, except beside narrow peaks and in dips. Those at the Fermi level are averaged over about 0.1 eV, so beside a steep edge they take in its tail.", "The rest of the states lies in shells that aren't named, such as most elements' outer s, or in no orbital, as between the atoms. Most metals' empty p shells aren't projected on, so their neighbours' counts and shares take in part of that weight."], "caution": "The crystal's structure or ground state is in some doubt; see the notes after the results.", "structure": {"cell": {"a": 3.343, "c": 25.237}, "sites": [["Zr", "4e", 0, 0, 0.1565], ["Zr", "4f", "1/3", "2/3", 0.0519], ["Ag", "2c", "1/3", "2/3", 0.25], ["C", "2a", 0, 0, 0], ["C", "4f", "1/3", "2/3", 0.6104]], "relaxed_in": "r²SCAN", "starting_structure": "a guess, made by putting other elements into a structure that a learned potential had relaxed, and scaling its cell"}, "values": {"filled_shells": {"Zr 4d": {"electrons_per_atom": 2.8, "centre_eV": null, "lower_mark_eV": null, "upper_mark_eV": -0.6}, "Ag 4d": {"electrons_per_atom": 9.8, "centre_eV": -5.06, "lower_mark_eV": -5.5, "upper_mark_eV": -4.3}, "C 2p": {"electrons_per_atom": 3.3, "centre_eV": -3.05, "lower_mark_eV": -4.5, "upper_mark_eV": -1.9}}, "states_at_the_fermi_level_per_eV_per_atom": 0.41, "mean_states_per_eV_per_atom_in_ranges_from_the_fermi_level": {"−1.5 to 0 eV": 0.3, "−0.3 to 0 eV": 0.33, "0 to 0.3 eV": 0.41, "0 to 1.5 eV": 0.42}, "shares_at_the_fermi_level_percent": {"Zr 4d": 68, "C 2p": 7, "Ag 4d": 2, "the rest": 24}, "states_at_the_fermi_level_per_eV_per_atom_of_its_element": {"Zr 4d": 0.55, "Ag 4d": 0.062, "C 2p": 0.075}}, "ground_state": {"method": "r²SCAN", "program": "our DFT code", "energy_above_hull_meV_per_atom": 42, "magnetic_order": "ferromagnetic", "kind_of_order_is_decided_in_this_method": false}, "notes_on_the_results": {"notes": ["Part of Zr 4d lies far down, among the s bands, which pull its lower mark down to −8.2 eV, and can pull its centre too, which comes out at −3.01 eV, so neither is given as a value.", "Within 1.5 eV of the Fermi level the density of states, per eV and atom and averaged over about 0.1 eV, is highest (0.63) at +1.00 eV. It stays above half of that from +0.38 to +1.38 eV. Within 1.5 eV of the Fermi level it is lowest (0.22) at −1.25 eV.", "The remaining notes are on the crystal's structure and ground state.", "The magnetic order is undecided, since a rougher run with opposed spins, which are slight within the atomic spheres, ended near or below parallel spins and wasn't followed up. DFT often gives a metal weak moments that the real one lacks, so this one's may not be real."]}, "run_times": {"this_property": ["Our DFT code, r²SCAN single point with density of states, 2 runs (16 atoms, 1,587-point k-mesh for the density of states, spin-polarised): 51 s (432 k-points) and 64 s (972 k-points) on 16 vCPUs (AMD EPYC)."]}}